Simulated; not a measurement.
{"reaction": "Hf(CH3O)3Cp + SiH(NH2)3 → HfH(CH3O)3 + Si(NH2)3(cyclo[CHCHCHCHCH])", "site": "SiH(NH2)3 stands for a hydride on nitride. The surface is silicon nitride.", "what": "Exchange. It breaks Hf–C and Si–H, and makes Hf–H and Si–C.", "abbreviations": {"Cp": "cyclopentadienyl, C5H5"}, "about": "In area-selective deposition, unwanted growth often starts at a few sites or flaws of the surface that should stay bare. This is one first reaction at such a site, of a precursor, a fragment of one, an inhibitor, a co-reactant or a by-product. The second reactant is a small molecule that stands for one site of a surface, and its other groups only cap the bonds that would go on into the solid. It's free in the gas, so it lacks the solid's stiffness, crowding and neighbouring sites, and a cap that bends round and binds can set a value or a trend. Each molecule is taken as a monomer, though some dimerise, as many of Al's do. The entropies and rates are those of two free molecules, so they don't give a chance of sticking to a surface. The reaction was listed by rule, so the same pair may react faster in another way, and its molecules may never have been made. A complex may be held by a cap, and needn't be the lowest. Formulas show which atoms were joined at the start, and no multiple bonds.", "method": {"program": "PySCF 2.15.1, in Gaussian basis sets with density fitting. Elements beyond Kr have scalar-relativistic core potentials, and lighter ones no relativity.", "search": "The learned potential OrbMol-v2 searched each molecule's shapes, conformers and spins. It sought the path from random guesses with the bonds half made, and by drawing the free molecules together, and followed each saddle down on both sides. Isomers of one complex are taken to interconvert freely.", "structures": "The lowest few forms of each molecule and the lowest path's saddles were relaxed in ωB97X-D3(BJ), in def2-TZVP with def2-SVP on C and H. So were that path's intermediates, and the reactants' complex and the deepest one where the potential binds them by over 34 kJ/mol, in one whole spin. That functional also gave the harmonic vibrations (by finite differences), the dipoles, the Mayer bond orders and the Hirshfeld charges, whose free atoms are spherical, spin-restricted Hartree–Fock ones.", "energies": "Single points on those structures in def2-TZVPD, with no counterpoise correction. ωB97M-V is the main method, and each molecule has the spin that is lowest in it. Open shells are unrestricted, and so is a singlet saddle, pair's complex or molecule with a partly filled d shell, where ωB97X-D3(BJ) finds that lower. Those states were tested for stability only in that functional, from which the others start. The d⁰ molecules of Cr, Ru and Os were tested too, unless a doubt says otherwise, but are taken as open shells only where all four functionals prefer that by 8 kJ/mol or more, since exact exchange favours it. Other singlet molecules are restricted and untested. r²SCAN has no exact exchange, and usually puts barriers too low. Spin–orbit coupling is left out, but for the levels of free O, OH and halogen atoms, which are from separate first-order PBE0 runs in our DFT code.", "thermal_terms": "Ideal gases at 1 bar, of rigid rotors with unscaled harmonic vibrations, each in one conformer. The entropy of modes under about 100 cm⁻¹ is damped by Grimme's formula. All the methods share these terms.", "rates": "Transition-state theory from the free reactants over each saddle, with Eckart's tunnelling. That is in series with their meeting, as hard spheres 5 Å across, and with the products' parting, by detailed balance with such a meeting (or for a single product, with its falling apart at kT/h). They're forward rates, in the limit of high pressure, with any complex in a steady state. An error of 10 kJ/mol changes one eightfold at 300 °C. The shared entropies' error can be tenfold too, and isn't in the spread."}, "known_errors": ["Against measurements on small molecules, ωB97M-V missed three of our five marks. Its reaction enthalpies are off by 7 kJ/mol on average (8%) in 27 cases with no transition metal, which passed, and by 20 (24%) in 14 with one, which missed. Its 16 rates of abstraction are off threefold on average, which passed. Its 12 other rates are off twentyfold, and their changes between like cases by 106%, which missed. The worst are its only two of transition metals: Ti(NMe2)4 with NH3 is ten million times too slow, for no known reason, and Fe(CO)4 with H2, which changes spin, 20,000 times too fast. Its 20 activation energies are off by 7 kJ/mol (42%), which missed. In that order CCSD(T), which lacks that Ti case, is off by 6%, 16%, elevenfold, eightfold and 21%. Four more cases have no calculated rate. Nearly all the rates are of silanes and germanes, and none is of Mo, W, Ru, Rh or Ir, nor of an exchange between centres, a silylation, an addition to an oxo or a transfer of O.", "In 47 random cases with a rate, most of them small, a separate search from other random starts gave one over ten times higher in 1 (2%), by 300,000 times, and over ten times lower in 2.", "DFT refines only the potential's lowest saddle for a stage, unless that fails. ", "No site's model was checked against a measurement on a surface. So a small difference between two sites may be chance."], "molecules": {"Hf(CH3O)3Cp": {"spin": "singlet", "reacting_bonds": ["Hf–C 2.51 Å, order 0.32; summed over that group's 5 donor atoms, 1.56"], "charges_e": ["Hf +0.73"], "dipole_D": 1.52, "symmetry_number": 1}, "SiH(NH2)3": {"spin": "singlet", "reacting_bonds": ["Si–H 1.49 Å, order 0.95"], "charges_e": ["Si +0.42"], "dipole_D": 1.11, "symmetry_number": 1}, "HfH(CH3O)3": {"spin": "singlet", "reacting_bonds": ["Hf–H 1.87 Å, order 0.95"], "charges_e": ["Hf +0.79"], "dipole_D": 2.86, "symmetry_number": 3}, "Si(NH2)3(cyclo[CHCHCHCHCH])": {"spin": "singlet", "reacting_bonds": ["Si–C 1.91 Å, order 0.92"], "charges_e": ["Si +0.45"], "dipole_D": 1.3, "symmetry_number": 1}}, "reaction_enthalpy_at_298_K_kJ_mol": {"ωB97M-V": 140.7, "PW6B95-D3(BJ)": 150.9, "PBE0-D3(BJ)": 139.1, "r²SCAN-D4": 141.9, "range": "11.8 kJ/mol, 8% of their mean size", "signs": "agree"}, "of_which_zero_point_kJ_mol": -7.4, "reaction_entropy_at_298_K_J_mol_K": 21.7, "ωB97M-V_reaction_free_energy_at_1_bar_kJ_mol": {"100 °C": 132.6, "200 °C": 130.4, "300 °C": 128.2, "400 °C": 125.9}, "paths": [{"whole_spin": "singlet", "tries": 200, "path": "The lowest that one search found. A lower one may exist.", "another_search": "Those tries were in two searches, and the other's path is 5.0 powers of ten slower at 300 °C in ωB97M-V.", "stages": [{"saddle_between": "the reactants' complex and the products' complex, by descents on the potential, whose saddle is like this one", "imaginary_mode_cm-1": "54i", "enthalpy_over_the_free_reactants_at_298_K_kJ_mol": {"ωB97M-V": 97.2, "PW6B95-D3(BJ)": 93.4, "PBE0-D3(BJ)": 87.9, "r²SCAN-D4": 89.6, "range": "9.3 kJ/mol, 10% of their mean size", "signs": "agree"}, "of_which_zero_point_kJ_mol": 7.9, "entropy_at_298_K_J_mol_K": -204.1, "parting": ["Hf–C 2.76 Å, order 0.19; summed over that group's 5 donor atoms, 0.32", "Si–H 1.61 Å, order 0.56"], "forming": ["Hf–H 2.05 Å, order 0.39", "Si–C 2.10 Å, order 0.70"], "other_bonds_between_the_two": ["Hf–Si 2.98 Å, order 0.28", "Hf–N 2.33 Å, order 0.42"], "charge_on_the_first_reactants_atoms_e": -0.04, "structure_Å": "Hf 0.00 0.00 0.00; C 3.16 -0.01 0.95; H 3.94 0.34 0.25; H 3.43 -1.05 1.25; H 3.20 0.62 1.85; O 1.91 0.03 0.35; C -1.75 1.08 2.55; H -2.38 0.19 2.73; H -1.23 1.33 3.50; H -2.41 1.93 2.30; O -0.83 0.85 1.53; C -0.94 2.65 -1.46; H -0.17 3.35 -1.83; H -1.78 2.66 -2.18; H -1.31 3.03 -0.49; O -0.41 1.36 -1.33; C -0.74 -3.39 0.16; H -0.39 -4.23 -0.45; C 0.22 -2.60 0.91; H 1.28 -2.46 0.65; C -0.39 -2.14 2.06; H 0.06 -1.49 2.81; C -1.73 -2.68 2.12; H -2.46 -2.47 2.90; C -1.91 -3.49 1.02; H -2.82 -4.04 0.76; N -2.79 -1.12 -2.04; H -2.95 -0.19 -1.71; H -3.20 -1.28 -2.95; Si -1.59 -2.15 -1.31; H -1.71 -1.14 -0.06; N 0.01 -1.46 -1.81; H -0.05 -0.92 -2.68; H 0.77 -2.12 -1.88; N -2.03 -3.56 -2.23; H -2.82 -3.55 -2.85; H -1.75 -4.50 -2.01"}], "lowest_complexes_found": [{"what": "the reactants' complex", "enthalpy_over_the_free_reactants_at_298_K_kJ_mol": {"ωB97M-V": -43.8, "PW6B95-D3(BJ)": -38.4, "PBE0-D3(BJ)": -36.6, "r²SCAN-D4": -36.0, "range": "7.8 kJ/mol, 20% of their mean size", "signs": "agree"}, "entropy_at_298_K_J_mol_K": -216.2, "parting": ["Hf–C 2.49 Å, order 0.34; summed over that group's 5 donor atoms, 1.65", "Si–H 1.49 Å, order 0.95"], "forming": ["Hf–H 3.55 Å, order 0.04", "Si–C 3.60 Å, order 0.00"], "other_bonds_between_the_two": ["Hf–N 2.32 Å, order 0.47", "O–Si 2.02 Å, order 0.42"], "charge_on_the_first_reactants_atoms_e": 0.03}]}], "rates": {"°C": [100, 200, 300, 400], "log10_rate_constant_cm3_per_molecule_and_s": {"ωB97M-V": [-30.7, -27.7, -25.7, -24.3], "PW6B95-D3(BJ)": [-30.3, -27.3, -25.4, -24.0], "PBE0-D3(BJ)": [-29.4, -26.7, -24.9, -23.6], "r²SCAN-D4": [-29.7, -26.9, -25.0, -23.7], "range": [1.3, 1.0, 0.8, 0.7]}, "ωB97M-V_log10_chance_per_collision": [-21.2, -18.2, -16.2, -14.9], "ωB97M-V_limited_at_300_°C_by": "a saddle", "ωB97M-V_tunnelling_factor_at_the_highest_saddle": [1.0, 1.0, 1.0, 1.0]}, "doubts": ["Some of these results are doubtful; see the notes after them."], "notes_on_the_results": {"doubts": ["The highest saddle is also held by another of the model's groups (Hf–N 2.33 Å, order 0.42). Unless that is a neighbouring group of the site itself, a surface may not offer it, so the saddle may lie too low."]}, "run_times": ["search over shapes, conformers and spins, with the learned potential OrbMol-v2 (26 atoms): 138 s on 16 vCPUs (AMD EPYC).", "ωB97X-D3(BJ) relaxations and vibrations, and single points in four functionals, in PySCF (26 atoms): 2,390 s on 16 vCPUs (AMD EPYC).", "search over shapes, conformers and spins, with the learned potential OrbMol-v2, 3 runs (11 to 20 atoms): 30 to 74 s each on 4 vCPUs (AMD EPYC, Intel Xeon).", "ωB97X-D3(BJ) relaxations and vibrations, and single points in four functionals, in PySCF, 3 runs (11 to 20 atoms): 147 to 1,189 s each on 8 vCPUs (AMD EPYC).", "search for a reaction's path, with the learned potential OrbMol-v2, 2 runs (37 atoms): 1,594 to 2,976 s each on 16 vCPUs (AMD EPYC, Intel Xeon).", "ωB97X-D3(BJ) saddle search and vibrations, and single points in four functionals, in PySCF, 2 runs (37 atoms): 6,236 to 6,909 s each on 32 vCPUs (AMD EPYC).", "ωB97X-D3(BJ) relaxation of a complex, its vibrations, and single points in four functionals, in PySCF, 2 runs (37 atoms): 5,539 to 7,706 s each on 32 vCPUs (AMD EPYC, Intel Xeon)."]}